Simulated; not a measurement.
{"property": "segregation of a dopant, solute or vacancy to a planar fault", "host": "Si", "host_structure": "diamond-cubic", "fault": "intrinsic stacking fault on (1 1 1)", "guest": "C on a site of Si, neutral", "series": ["Guests on sites of Si at the intrinsic stacking fault on (1 1 1) in diamond-cubic Si"], "definition": "A segregation energy is that of the cell with the guest at a site, less that with it at the reference, 12.2 Å from the fault's middle. A negative one means that the fault binds the guest. The record is for this charge alone, which needn't be the stable one.", "method": "r²SCAN, with plane waves and PAW, in a fixed periodic cell of 192 sites, in which the faults lie 25 Å apart and the guest 13.3 Å from its images. The learned potential PET-MAD, which knows no charge, relaxed 24 starts, with the guest or its neighbours pushed off each site. r²SCAN relaxed every atom, from each ideal site, shaken and without symmetry. The plane waves faded out smoothly about a cutoff of 390 eV, with Gaussian smearing of 0.01 eV, and energies are taken to zero width. The k-mesh was 2×2×1, shifted off Γ. The DFT code's search for lower electronic states ran on each final structure, and included magnetic ones. HSE06 and PBEsol repeated the main sites as single points on r²SCAN's structures, at 390 and 390 eV. The structures were scaled by 0.998 for PBEsol, which brings the pure host to that functional's own volume. There is no spin–orbit coupling, and no vibration or temperature. Neighbours are listed out to 2.88 Å, or to 1.22 times the nearest one's distance if that is more.", "known_errors": "No segregation energy has been checked against a measurement. Wider or longer cells moved ten guests' energies by 0.003 eV (3%) on average, and at most by 0.019. A search with about three times the starts, and harder shakes, changed one of 32 cases drawn at random by over 0.01 eV: an interstitial H, by 0.08. None of those guests had a lone pair.", "segregation_energy_on_the_site_nearest_the_fault's_middle_eV": {"r2SCAN": 0.059, "HSE06": 0.044, "PBEsol": 0.041}, "agreement": "The methods agree on the sign. They span 0.018, or 37% of their mean size.", "lowest_site_near_the_fault": {"height_ang": -3.56, "segregation_energy_eV": {"r2SCAN": 0.003, "HSE06": 0.0, "PBEsol": 0.0}}, "sites": [{"height_ang": -0.4, "segregation_energy_eV": {"r2SCAN": 0.059, "HSE06": 0.044, "PBEsol": 0.041}, "r2SCAN": {"without_the_guest": {"stacking": "hexagonal", "neighbours_ang": "3 Si at 2.360, 1 Si at 2.374", "bader_charge_e": -0.01}, "neighbours_ang": "3 Si at 2.012, 1 Si at 2.033", "move_off_the_site_ang": 0.01, "bader_charge_e": -2.48, "gap_on_a_mesh_that_misses_the_band_edges_eV": 0.99}}, {"height_ang": -2.77, "segregation_energy_eV": {"r2SCAN": 0.074, "HSE06": 0.061, "PBEsol": 0.059}, "r2SCAN": {"without_the_guest": {"stacking": "hexagonal", "neighbours_ang": "3 Si at 2.359, 1 Si at 2.374", "bader_charge_e": -0.01}, "neighbours_ang": "3 Si at 2.015, 1 Si at 2.037", "move_off_the_site_ang": 0.01, "bader_charge_e": -2.46, "gap_on_a_mesh_that_misses_the_band_edges_eV": 1.01}}, {"height_ang": -3.56, "segregation_energy_eV": {"r2SCAN": 0.003, "HSE06": 0.0, "PBEsol": 0.0}, "r2SCAN": {"without_the_guest": {"stacking": "cubic", "neighbours_ang": "4 Si at 2.358", "bader_charge_e": 0.01}, "neighbours_ang": "4 Si at 2.015", "move_off_the_site_ang": 0.0, "bader_charge_e": -2.48, "gap_on_a_mesh_that_misses_the_band_edges_eV": 1.0}}, {"height_ang": -5.92, "segregation_energy_eV": {"r2SCAN": 0.018}, "r2SCAN": {"without_the_guest": {"stacking": "cubic", "neighbours_ang": "4 Si at 2.357", "bader_charge_e": 0.0}, "neighbours_ang": "4 Si at 2.017", "move_off_the_site_ang": 0.0, "bader_charge_e": -2.47, "gap_on_a_mesh_that_misses_the_band_edges_eV": 0.99}}, {"height_ang": -9.84, "segregation_energy_eV": {"r2SCAN": 0.002}, "r2SCAN": {"without_the_guest": {"stacking": "cubic", "neighbours_ang": "4 Si at 2.357", "bader_charge_e": 0.0}, "neighbours_ang": "1 Si at 2.013, 3 Si at 2.018", "move_off_the_site_ang": 0.0, "bader_charge_e": -2.47, "gap_on_a_mesh_that_misses_the_band_edges_eV": 0.99}}, {"height_ang": -12.2, "role": "the reference", "stands_at_eV": 0.0, "r2SCAN": {"without_the_guest": {"stacking": "cubic", "neighbours_ang": "4 Si at 2.357", "bader_charge_e": 0.0}, "neighbours_ang": "1 Si at 2.013, 3 Si at 2.018", "move_off_the_site_ang": 0.0, "bader_charge_e": -2.47, "gap_on_a_mesh_that_misses_the_band_edges_eV": 0.99}}], "change_in_the_fault's_energy_for_each_percent_of_those_sites_mJ_per_m2": {"about": "It's an estimate for dilute guests spread at random, with no segregation. One part sums the energies on the 8 atomic planes of Si nearest the fault, and is uncertain by about 0.5, from the reference alone. The other is from the fault's own stress, as each per cent changes the lattice by −0.411%, taken as alike along all axes.", "r2SCAN": -1.2, "its_parts": {"from_the_sites": 3.9, "from_the_lattice": -5.1}}, "relaxation_volume_at_the_reference_from_the_cell's_pressure_r2SCAN_ang3": -24.9, "clean_fault_r2SCAN": {"energy_mJ_per_m2": 54.6, "expansion_along_the_normal_ang": 0.042, "volume_for_each_site_ang3": 20.21}, "perfect_crystal_r2SCAN": {"space_group": "Fd-3m (227)", "unstrained_cell_to_which_the_indices_refer": {"a_ang": 5.444, "b_ang": 5.444, "c_ang": 5.444, "alpha": 90.0, "beta": 90.0, "gamma": 90.0}, "bulk_modulus_at_fixed_shape_and_sites_GPa": 97, "unstrained_gap_eV": 0.77}, "structures_r2SCAN": {"about": "The atoms are those nearest the guest, in Å from it, with z along the fault's normal.", "cell_ang": [[11.55, -6.668, 0.0], [0.0, 13.336, 0.0], [0.0, 0.0, 25.189]], "at_a_height_of_-0.4_ang": ["C 0.000 0.000 0.000", "Si 1.642 0.949 0.669", "Si -0.001 -1.897 0.669", "Si -1.643 0.949 0.669", "Si -0.001 0.001 -2.033", "Si 3.747 -0.015 -0.016", "Si 1.860 3.254 -0.016", "Si -1.888 -3.238 -0.016", "Si 1.887 -3.238 -0.016", "Si -3.748 -0.015 -0.016", "Si -1.861 3.254 -0.016", "Si 1.870 1.080 3.073", "Si -0.001 -2.160 3.073", "Si -1.872 1.080 3.073", "Si 1.879 1.086 -3.080", "Si -0.001 -2.170 -3.080", "Si -1.881 1.086 -3.080", "Si -0.001 0.000 3.986"], "at_the_reference": ["C 0.000 0.000 0.000", "Si 0.000 0.000 2.013", "Si 1.648 0.951 -0.671", "Si 0.000 -1.903 -0.671", "Si -1.649 0.951 -0.671", "Si 1.877 -1.084 3.050", "Si 0.000 2.168 3.050", "Si 1.868 1.079 -3.059", "Si -1.878 -1.084 3.050", "Si 0.000 -2.157 -3.059", "Si -1.868 1.079 -3.059", "Si 1.869 3.254 0.003", "Si 3.753 -0.008 0.003", "Si -1.884 -3.246 0.003", "Si 1.883 -3.246 0.003", "Si -3.753 -0.008 0.003", "Si -1.870 3.254 0.003"]}, "run_times": ["r²SCAN relaxation of the perfect crystal, in the DFT code (2 atoms): 6 s on 8 vCPUs (AMD EPYC).", "r²SCAN relaxation of a fault, with single points of it and of the perfect crystal, in the DFT code (16 atoms): 24 s on 16 vCPUs (AMD EPYC).", "a search of a guest's sites and forms on the learned potential PET-MAD (192 atoms): 89 s on 16 vCPUs (Intel Xeon).", "r²SCAN runs of the wide cell without a guest, in the DFT code, 2 runs (192 atoms): 10 to 34 s each on 16 vCPUs (AMD EPYC).", "r²SCAN relaxation and single point of a guest at one site, in the DFT code, 6 runs (192 atoms): 170 to 231 s each on 16 vCPUs (AMD EPYC).", "HSE06 single points on r²SCAN's structures, in the DFT code (192 atoms): 46 s on one H100.", "PBEsol search for the perfect crystal's volume, in the DFT code (2 atoms): 4 s on 8 vCPUs (AMD EPYC).", "PBEsol single points on r²SCAN's structures, in the DFT code, 4 runs (192 atoms): 121 to 137 s each on 16 vCPUs (AMD EPYC)."]}